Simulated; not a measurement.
{"film": "amorphous Ga–Zn oxide (Ga:Zn = 1:5)", "defect": "one Cl in place of an O", "series": "Cl atoms in place of O in amorphous Ga–Zn oxide (Ga:Zn = 1:5), from site to site", "method": "Plane-wave PAW DFT in our DFT code, at the one k-point (¼, ¼, ¼) and at the film's own fixed lattice. r²SCAN found the structures, with the middle of a smooth cutoff at 330 eV in the searches and then at 540 eV. HSE06, DD-PBE0 and HISS are single points at those structures, at 510 eV. DD-PBE0 has 1/ε∞ = 0.288 of exact exchange, by the film's calculated ε∞, and HISS is a double range-separated hybrid. An even number of electrons was relaxed without spin, and then tested for a lower magnetic state in r²SCAN, but not in the hybrids. \"HSE06, relaxed\" is no single point, but has each structure converged again in HSE06. At each charge DFT relaxed starting structures about the site. Where a first round of those gave a form of the wanted sort, with an even number of electrons, a learned potential proposed more. The lowest form of that sort was taken, which needn't be the lowest in the cell. Where hops were searched, it then settled, step by step, into any lower minimum that it reaches with its charge kept, either over less than 0.2 eV or, if that minimum is no hop away, by a way no higher than its lowest hop. The film wasn't annealed about it. At +1 it's the ion Cl⁻ at the chosen O's site, or within 2.5 Å of it. At −1, r²SCAN searched for a form that traps two further electrons on metals, of which one lies within 4.2 Å of that site or of the ion. Where there is none, or the level (+1/−1) lies over the conduction edge, it's a shallow donor as far as this search shows, and any such trap is at most metastable. Its starts had the ion at or beside its site, so that form and level are for an ion that has had no time to diffuse away. Parting into a neutral vacancy and a distant ion is often lower, and is estimated apart, where both were calculated. That adds the vacancy's formation energy to that of the added ion that is its cell's lowest in r²SCAN, with no interaction or barrier. Charge 0 wasn't searched, since all three traps of one electron that we tested gave it to the band in a larger cell. A hop moves the defect by over 1.5 Å, or changes which anions are bonded to each other. It keeps its charge all the way, and in r²SCAN has a barrier back of at least 0.15 eV. Ways on which the charge leaves for a band weren't aimed at, and don't count. A move of under 2.5 Å counts only if the ion both loses a metal and gains one. Changing places with an O was hardly searched. A hop may only cross the void that it's in, and leaving that can take several times as much, so the lowest doesn't show how mobile it is. Its hops were aimed at places between the film's atoms. Most leave its own site vacant, though an O may move in. Those by way of a second vacancy, which may be far lower, weren't searched. A hop's barrier is r²SCAN's highest saddle over the start, with no zero-point energy or correction for images. Where it has several, those within 0.1 eV of that one were tested too, and some lower ones, as where its prefactor is large. Its rate adds the waiting time over any of them that lengthens the wait by a quarter or more in some method. An untested one may still be the slowest. A rate is along that one way, and counts no time in any minimum but the start. A hop's end may fall further. A single hop may be undone, so these aren't the activation energies of diffusion. Climbing-image nudged elastic bands (NEBs) ran towards the likeliest neighbouring minima. A saddle was sought at each hump, and any that converged was relaxed down both sides, until saddles, or NEBs with no hump, joined the two ends, or a few rounds had run. The lowest hops found are given, with each sort of end in turn. Rates are from harmonic transition-state theory with quantum modes and no thermal expansion, times Skodje and Truhlar's tunnelling factor for a parabolic barrier. A prefactor is one saddle's rate divided by exp(−barrier/kT), so it includes the zero-point energy, which the barrier leaves out. Every method's rate has r²SCAN's prefactor, in which any other mode within 15 cm⁻¹ of zero counts as 15. The modes are the whole cell's, at the lower cutoff. Structures and charges are r²SCAN's. A way that was still unjoined after a few rounds of NEBs was dropped, unless those put it under every joined hop, in which case more were run. In, Ga and Zn count as bonded to O, F or N within 2.65, 2.35 and 2.5 Å, and to Cl within 0.35 more. Two anions are bonded within 2.1 Å, or 2.3 with Cl. A metal's count of O leaves out an added O₂. Its bond to O is broken or made if it passes that length by 0.15 Å on both sides.", "film's_making": "The film is modelled by 7 cubic, periodic and stoichiometric cells of 150 atoms, with no surface and no hydrogen of their own. A learned potential cooled each from a melt, at 30 K/ps from 1,900 to 700 K, at no pressure. Most compositions were cooled more slowly, but those like this one then tend to crystallise. 1 more of this film's cells was dropped for beginning to crystallise. r²SCAN relaxed the cells to zero pressure, though a cube keeps a shear stress of about 1 GPa, and aged them: it put a vacancy (neutral, and +2) or a proton at each O, or a hydride beside each metal atom, relaxed, undid that and relaxed again, and kept any form that was over 0.04 eV lower with no O–O or metal–metal bond. A wider search can still find lower ones. A sputtered or ALD film isn't made so, and its structure may differ.", "known_errors": "At 14 sites of seven such defects in two compositions, r²SCAN's search was repeated with about twice the starts and paths. Two, of F and Cl in an O's place, found lower starts and hadn't ended. Of the others' 14 lowest barriers, eight stayed within 0.05 eV, and six fell, by 3 to 23%, so a lower hop is often missed. Converged again in cells four times as large, in r²SCAN at the lower cutoff, 13 barriers moved by 0.06 eV (root mean square; 4% of their mean), and one of them by about 20%. Another, which moves 26 atoms, didn't converge there. At the same structures, 94 r²SCAN barriers, none of them O₂'s, differed in VASP by 0.05 eV (root mean square; 4% of their mean), and the oxide ion's by 9%. Against the RPA at the same structures, 131 barriers of F, Cl, N₂ and the oxide ion differed by 8% in r²SCAN, 4% in HSE06, 5% in DD-PBE0 and 14% in HISS (root mean squares, over their mean of 1.3 eV). These defects' prefactors weren't tested, and nor was the harmonic approximation.", "lab_check": "We know of no measured barrier or rate that is surely this defect's, so these values are unchecked.", "cell": {"atoms": "Ga12 Zn60 O78", "side_Å": 12.41, "film's_density_g/cm³": 5.27}, "site": "cell 3, site 84 (Ga2Zn), an O that was chosen at random, apart from its cell's others", "charges": [{"charge": "+1", "start": {"it_is": "a chloride ion", "its_anions": [{"atom": "Cl", "its_metals_(and_how_many_O_each_has)": "Zn at 2.34 Å (3 O), Ga at 2.58 Å (4 O)", "Bader_charge_e": -0.68}]}, "search": "18 relaxations at neighbouring places, 5 NEBs and 6 saddles, some of which may be the same", "hops": [{"hop": "Cl moves to another place", "its_move_Å": 3.76, "its_metals": {"kept": "none", "lost": "GaZn", "gained": "Zn3"}, "from_its_site_at_the_start_and_the_end_Å": [0.3, 3.6], "an_O_ends_within_1_Å_of_where_it_was": false, "saddles_on_the_way": 2, "film's_change": {"furthest_move": "Cl by 3.76 Å", "move_over_0.5_Å": "1 Cl, 1 O and 1 Zn", "bonds_broken": "1 Zn–O", "bonds_made": "1 Zn–O"}, "saddle": {"its_unstable_mode_moves_most": "O", "its_anions": [{"atom": "Cl", "its_metals_(and_how_many_O_each_has)": "Zn at 2.30 Å (3 O), Zn at 2.33 Å (3 O), Zn at 2.75 Å (3 O)", "Bader_charge_e": -0.65}], "moving_O's_metals": "Zn at 1.87 Å (4 O), Zn at 1.90 Å (5 O), Zn at 1.95 Å (4 O)", "atoms_within_3.5_Å_of_the_moving_O_xyz": "O 0.00 0.00 0.00; Zn 1.55 0.92 -0.51; Zn 0.17 -1.86 0.37; Zn -0.98 1.56 0.64; O 0.41 2.60 -0.43; Zn -0.69 -1.16 -2.41; O -1.74 -1.85 1.11; O 0.42 -2.47 -1.48; O -2.78 1.09 -0.12; O 2.84 0.80 1.02; Ga -2.97 -0.98 0.04; O -2.52 -0.82 -1.87; Zn 2.24 -0.44 2.31; O 2.20 -2.23 1.19; Zn -2.56 1.19 -2.04", "imaginary_wavenumber_cm⁻¹": 61}, "end": {"it_is": "a chloride ion", "its_anions": [{"atom": "Cl", "its_metals_(and_how_many_O_each_has)": "Zn at 2.30 Å (3 O), Zn at 2.33 Å (3 O), Zn at 2.84 Å (4 O)", "Bader_charge_e": -0.64}]}, "end_over_the_start_eV": {"r²SCAN": -0.01, "HSE06": 0.04, "DD-PBE0": 0.03, "HISS": -0.03, "HSE06, relaxed": 0.04}, "barrier_eV": {"r²SCAN": 0.5, "HSE06": 0.56, "DD-PBE0": 0.54, "HISS": 0.48, "HSE06, relaxed": 0.56}, "barrier's_range_across_methods": {"eV": 0.09, "percent_of_their_mean": 17}, "zero-point_change_eV": 0.02, "rates": {"100 °C": {"prefactor_THz": 7.7, "log10_of_the_rate_per_second": {"r²SCAN": 6.1, "HSE06": 5.3, "DD-PBE0": 5.6, "HISS": 6.5, "HSE06, relaxed": 5.3}, "range_in_decades": 1.2}, "250 °C": {"prefactor_THz": 9.2, "log10_of_the_rate_per_second": {"r²SCAN": 8.1, "HSE06": 7.6, "DD-PBE0": 7.8, "HISS": 8.4, "HSE06, relaxed": 7.5}, "range_in_decades": 0.9}, "400 °C": {"prefactor_THz": 10.0, "log10_of_the_rate_per_second": {"r²SCAN": 9.3, "HSE06": 8.8, "DD-PBE0": 8.9, "HISS": 9.4, "HSE06, relaxed": 8.8}, "range_in_decades": 0.7}}}], "barriers_of_the_other_hops_that_were_found,_in_r²SCAN_at_the_lower_cutoff_eV": [0.91, 1.82]}], "note_on_the_runs": "A run of rough relaxations has up to four, with the time of all and the steps of the longest.", "run_times": ["rough r²SCAN relaxations of a search, in our DFT code, 5 runs (150 atoms): 324 to 1,707 s each on 4 vCPUs (AMD EPYC, Intel Xeon).", "rough r²SCAN bands, with their saddles and descents, in our DFT code, 5 runs (150 atoms): 303 to 4,210 s each on 4 vCPUs (AMD EPYC, Intel Xeon).", "r²SCAN saddle search and single point, in our DFT code (150 atoms): 271 s on 8 vCPUs (Intel Xeon).", "single points in HSE06, DD-PBE0, HISS, with the search for lower states, in our DFT code, 2 runs (150 atoms): 42 to 67 s each on one H100.", "HSE06 saddle search and single point, in our DFT code (150 atoms): 31 s on one H100.", "r²SCAN relaxation and single point, in our DFT code (150 atoms): 245 s on 8 vCPUs (Intel Xeon).", "HSE06 relaxation and single point, in our DFT code (150 atoms): 23 s on one H100.", "the whole cell's rough r²SCAN force constants, by finite differences, in our DFT code, 2 runs (150 atoms): 151 to 185 s each on one H100."]}